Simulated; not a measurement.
{"film": "amorphous SnO₂", "defect": "one H in an oxygen vacancy", "series": "Single H atoms in oxygen vacancies in amorphous SnO₂, from site to site", "method": "Plane-wave PAW DFT in our DFT code, at the one k-point (¼, ¼, ¼) and at the film's own fixed lattice. r²SCAN found the structures, with the middle of a smooth cutoff at 330 eV in the searches and then at 540 eV. HSE06, DD-PBE0 and HISS are single points at those structures, at 510 eV. DD-PBE0 has 1/ε∞ = 0.259 of exact exchange, by the film's calculated ε∞, and HISS is a double range-separated hybrid. An even number of electrons was relaxed without spin, and then tested for a lower magnetic state in r²SCAN, but in the hybrids only at saddles with a narrow gap. \"HSE06, relaxed\" is no single point, but has each structure converged again in HSE06. At each charge DFT relaxed starting structures about the site, and for a full shell that stayed there a learned potential proposed more. The lowest form at the site was taken, which needn't be the lowest in the cell. Where hops were searched, it then settled, step by step, into any lower minimum that it reaches with its electrons kept, either over less than 0.2 eV or, if that minimum is no hop away, by a way no higher than its lowest hop. Values are for the settled form unless they say otherwise. Only forms with the H on metal were searched, and a hydroxyl beside trapped electrons may lie lower, as one did by 1.1 eV in r²SCAN in a cell of amorphous SnO₂. Further electrons count as the defect's if a metal within 4.2 Å of the H has a good share of them, so their trap may be a new bond beside it. Some starts at −1 moved metals, an O or the H by 1 to 3 Å to make room for one, and how fast such a form arises is unknown. The learned potential followed up only the first round of those starts, and only where that gave a new or lower form. A hop moves an O or H by over 1.5 Å to another site, or changes what an H is bonded to. It keeps any trapped electrons at every minimum and saddle on its way, and in r²SCAN has a barrier back of at least 0.15 eV. Its barrier is r²SCAN's highest saddle over the start, with no zero-point energy or correction for images. Where it has several, those within 0.1 eV of that one were tested too, and some lower ones, as where its prefactor is large. Its rate adds the waiting time over any of them that lengthens the wait by a quarter or more in some method. An untested one may still be the slowest. A rate is along that one way, and counts no time in any minimum but the start. A hop's end may fall further. A single hop may be undone, so these aren't the activation energies of diffusion. Climbing-image nudged elastic bands (NEBs) ran towards the likeliest neighbouring minima. A saddle was sought at each hump, and any that converged was relaxed down both sides, until saddles, or NEBs with no hump, joined the two ends, or a few rounds had run. The lowest hops found are given, with each sort of end in turn. Rates are from harmonic transition-state theory with quantum modes and no thermal expansion, times Skodje and Truhlar's tunnelling factor for a parabolic barrier. A prefactor is one saddle's rate divided by exp(−barrier/kT), so it includes the zero-point energy, which the barrier leaves out. Every method's rate has r²SCAN's prefactor, in which any other mode within 15 cm⁻¹ of zero counts as 15. The modes are the whole cell's, at the lower cutoff. Structures and charges are r²SCAN's. A metal counts as bonded to O and to H within 2.6 and 2.35 Å for Sn. A bond to O is broken or made if it passes that by 0.15 Å on both sides. Coordinates are in Å from the O, the vacant site, the H or the middle of two H.", "film's_making": "The film is modelled by 6 cubic and periodic cells of 156 atoms, with no surface and no hydrogen of their own. They're fully oxidised (Sn at +4), so no cation dopes them, and they have no carriers. A learned potential cooled each from a melt, at 30 K/ps from 1,900 to 700 K, at no pressure. r²SCAN relaxed the cells to zero pressure, though a cube keeps a shear stress, mostly of 1 to 2 GPa, and aged them: it put a vacancy (neutral, and +2) or a proton at each O, or a hydride beside each metal atom, relaxed, undid that and relaxed again, and kept forms that were over 0.04 eV lower with no O–O or metal–metal bond. A wider search can still find lower ones. A sputtered or ALD film isn't made so, and its structure may differ.", "known_errors": "A random sample of defects was repeated, across some tens of amorphous oxides of In or Sn with various other cations. At the same structures, 55 r²SCAN barriers differed in VASP by 0.04 eV (root mean square; 5% of their mean). Against the RPA at the same structures, 227 barriers differed by 14% of their mean in r²SCAN, 8% in HSE06, 7% in DD-PBE0 and 18% in HISS (root mean squares). On average r²SCAN's were 7% lower, and HISS's 7% higher. The following tests are of the same methods in amorphous In–Ga–Zn oxides, and not in this film. At 34 sites r²SCAN's search was repeated with twice the effort and another seed. Of their 50 lowest barriers, 37 stayed within 0.05 eV. The rest moved by a median of 24%, and three several-fold, mostly as the defect began in another form. At the full cutoff and with opposite finite differences, 12 hops' r²SCAN prefactors moved by 0.08 of a decade (root mean square; 20%), but the harmonic approximation itself wasn't tested. Converged again in cells eight times as large, in r²SCAN at the lower cutoff, 61 barriers moved by 0.10 eV (root mean square; 12% of their mean), and most where the defect rearranges the film widely. Nine more had saddles whose filled level lay over r²SCAN's conduction edge or within 0.3 eV of it, and at least four of those ionised. Even with their electrons kept at the defect, the nine fell by 25% on average (17% in HSE06 at those structures), and two by over 75%.", "lab_check": "Nothing that this method gives for defects in this film has been checked against measurements. Against six measured amorphous oxides with Sn or Mg, HSE06's gaps were on average 31% too narrow, and HISS's and DD-PBE0's 12 and 15% off (root mean squares). What follows is of the same method in oxides of In, Ga and Zn alone. We found no measured barrier or rate that is known to be this defect's, so these values are unchecked. Models of films' anneals and transistors' drift that were built on like calculations have missed their tests against measurements.", "cell": {"atoms": "Sn52 O104", "side_Å": 12.63, "film's_density_g/cm³": 6.41}, "site": "cell 2, site 153 (Sn3), an O that was chosen at random, apart from its cell's others", "charges": [{"charge": "+1", "start": {"vacant_O_site_in_the_perfect_film": {"its_metals_(and_how_many_O_each_has)": "Sn at 2.00 Å (6 O), Sn at 2.06 Å (6 O), Sn at 2.19 Å (6 O)", "Bader_charge_e": -1.3, "electron's_potential_energy_over_the_mean_at_O_eV": 0.13}, "hydrogen_is": "H on metal", "hydrogen": [{"nearest_O_Å": 2.408, "its_metals": "Sn at 1.87 Å (5 O), Sn at 1.89 Å (5 O)", "Bader_charge_e": -0.46}]}, "search": "50 relaxations at neighbouring places, 26 NEBs and 36 saddles", "ionising": "It can give electrons to the conduction band, as it becomes a hydroxyl. In r²SCAN the lowest such way found has its top 0.69 eV over the start. That is only an upper bound, and has no rate, since the band lies well over its true edge at this k-point. That way is lower than any hop that was found at this charge, so in r²SCAN it would probably ionise first.", "hops": [{"hop": "H moves among the metals", "saddles_on_the_way": 3, "H_moves_Å": [2.02], "film's_change": {"furthest_move": "O by 1.89 Å", "move_over_0.5_Å": "10 O and 1 Sn", "bonds_broken": "6 Sn–O", "bonds_made": "6 Sn–O"}, "saddle": {"its_unstable_mode_moves_most": "O", "hydrogen": [{"nearest_O_Å": 2.259, "its_metals": "Sn at 1.70 Å (5 O)", "Bader_charge_e": -0.3}], "moving_O's_metals": "Sn at 1.88 Å (5 O), Sn at 1.94 Å (5 O)", "atoms_within_3.5_Å_of_the_moving_O_xyz": "O 0.00 0.00 0.00; Sn -0.97 -1.21 -1.08; Sn 1.52 0.57 1.07; H 0.91 1.54 -1.38; O 0.07 1.72 1.86; O -1.62 0.30 -2.23; O 0.98 -0.59 2.65; O 1.18 -2.64 0.24; O 2.88 -0.45 -0.02; O 0.74 -1.90 -2.32; O -2.76 -1.42 -0.15; Sn -0.37 2.10 -2.35", "imaginary_wavenumber_cm⁻¹": 90}, "end": {"hydrogen_is": "H on metal", "hydrogen": [{"nearest_O_Å": 2.175, "its_metals": "Sn at 1.85 Å (5 O), Sn at 1.86 Å (6 O)", "Bader_charge_e": -0.39}]}, "end_over_the_start_eV": {"r²SCAN": 0.33, "HSE06": 0.27, "DD-PBE0": 0.27, "HISS": 0.27, "HSE06, relaxed": 0.27}, "barrier_eV": {"r²SCAN": 0.81, "HSE06": 0.69, "DD-PBE0": 0.67, "HISS": 0.56, "HSE06, relaxed": 0.67}, "barrier's_range_across_methods": {"eV": 0.25, "percent_of_their_mean": 37}, "zero-point_change_eV": 0.0, "rates": {"100 °C": {"prefactor_THz": 71.0, "log10_of_the_rate_per_second": {"r²SCAN": 3.0, "HSE06": 4.6, "DD-PBE0": 4.8, "HISS": 6.4, "HSE06, relaxed": 4.7}, "range_in_decades": 3.4, "H's_rate_over_D's": 0.9}, "250 °C": {"prefactor_THz": 91.0, "log10_of_the_rate_per_second": {"r²SCAN": 6.2, "HSE06": 7.4, "DD-PBE0": 7.5, "HISS": 8.6, "HSE06, relaxed": 7.5}, "range_in_decades": 2.4, "H's_rate_over_D's": 1.0}, "400 °C": {"prefactor_THz": 100.0, "log10_of_the_rate_per_second": {"r²SCAN": 8.0, "HSE06": 8.9, "DD-PBE0": 9.0, "HISS": 9.9, "HSE06, relaxed": 9.0}, "range_in_decades": 1.9, "H's_rate_over_D's": 1.0}}}, {"hop": "from H on metal to a hydroxyl", "saddles_on_the_way": 3, "H_moves_Å": [1.77], "film's_change": {"furthest_move": "O by 1.04 Å", "move_over_0.5_Å": "10 O and 4 Sn", "bonds_broken": "6 Sn–O", "bonds_made": "4 Sn–O"}, "saddle": {"its_unstable_mode_moves_most": "H", "hydrogen": [{"nearest_O_Å": 1.446, "next_O_Å": 2.44, "between_those_O_Å": 2.58, "nearest_O's_metals": "Sn at 2.00 Å (5 O), Sn at 2.07 Å (6 O)", "its_metals": "Sn at 1.88 Å (4 O)", "Bader_charge_e": 0.03}], "atoms_within_3.5_Å_of_the_moving_H_xyz": "H 0.00 0.00 0.00; O 0.22 0.10 1.43; Sn -0.29 0.33 -1.83; O -1.20 2.06 0.53; Sn 1.84 -1.08 1.38; O 0.44 -2.57 0.79; O 0.91 2.12 -1.54; O -1.46 -1.43 -2.09; Sn -0.74 -2.79 -0.81; Sn -0.01 1.96 2.29; O 3.14 0.43 0.96; O -1.89 1.41 -2.36", "imaginary_wavenumber_cm⁻¹": 936}, "end": {"hydrogen_is": "a hydroxyl", "hydrogen": [{"nearest_O_Å": 0.982, "next_O_Å": 2.05, "between_those_O_Å": 2.52, "nearest_O's_metals": "Sn at 2.08 Å (5 O), Sn at 2.14 Å (6 O)", "Bader_charge_e": 0.58}], "trapped_electrons": {"of_the_highest_filled_level": "Sn with 4 O has 26% (and gains 0.99 e)"}}, "end_over_the_start_eV": {"r²SCAN": 0.32, "HSE06": 0.26, "DD-PBE0": 0.28, "HISS": 0.48, "HSE06, relaxed": 0.16}, "barrier_eV": {"r²SCAN": 0.96, "HSE06": 1.01, "DD-PBE0": 1.02, "HISS": 1.24, "HSE06, relaxed": 0.99}, "barrier's_range_across_methods": {"eV": 0.28, "percent_of_their_mean": 26}, "zero-point_change_eV": -0.12, "rates": {"100 °C": {"prefactor_THz": 48000.0, "log10_of_the_rate_per_second": {"r²SCAN": 3.7, "HSE06": 3.1, "DD-PBE0": 2.9, "HISS": -0.1, "HSE06, relaxed": 3.3}, "range_in_decades": 3.7, "H's_rate_over_D's": 2.5}, "250 °C": {"prefactor_THz": 21000.0, "log10_of_the_rate_per_second": {"r²SCAN": 7.0, "HSE06": 6.6, "DD-PBE0": 6.5, "HISS": 4.4, "HSE06, relaxed": 6.8}, "range_in_decades": 2.7, "H's_rate_over_D's": 1.9}, "400 °C": {"prefactor_THz": 14000.0, "log10_of_the_rate_per_second": {"r²SCAN": 8.9, "HSE06": 8.6, "DD-PBE0": 8.5, "HISS": 6.9, "HSE06, relaxed": 8.8}, "range_in_decades": 2.1, "H's_rate_over_D's": 1.6}}, "notes": ["Its prefactor is unusually large, as the modes are much softer at the saddle. The harmonic rate may be too high, or another of its saddles may limit it."]}, {"hop": "H moves among the metals", "saddles_on_the_way": 1, "H_moves_Å": [3.29], "film's_change": {"furthest_move": "O by 1.11 Å", "move_over_0.5_Å": "1 O", "bonds_made": "1 Sn–O"}, "saddle": {"its_unstable_mode_moves_most": "H", "hydrogen": [{"nearest_O_Å": 2.122, "its_metals": "Sn at 1.74 Å (5 O), Sn at 2.15 Å (6 O)", "Bader_charge_e": -0.28}], "atoms_within_3.5_Å_of_the_moving_H_xyz": "H 0.00 0.00 0.00; Sn 0.35 -1.67 0.31; O 0.20 0.17 -2.11; Sn -1.09 0.89 1.62; O 0.29 2.23 0.50; O -1.71 -1.02 1.15; O 2.20 -0.68 0.41; O -2.15 1.62 -0.01; O 1.53 -2.83 -0.94; O -0.85 -3.31 -0.16; Sn -1.30 -0.48 -3.15; O 0.12 -2.78 2.10; O -0.79 -0.20 3.39", "imaginary_wavenumber_cm⁻¹": 203}, "end": {"hydrogen_is": "H on metal", "hydrogen": [{"nearest_O_Å": 2.086, "its_metals": "Sn at 1.75 Å (6 O), Sn at 2.09 Å (6 O)", "Bader_charge_e": -0.38}]}, "end_over_the_start_eV": {"r²SCAN": 0.72, "HSE06": 0.75, "DD-PBE0": 0.76, "HISS": 0.86, "HSE06, relaxed": 0.76}, "barrier_eV": {"r²SCAN": 1.07, "HSE06": 1.0, "DD-PBE0": 1.01, "HISS": 1.08, "HSE06, relaxed": 1.0}, "barrier's_range_across_methods": {"eV": 0.08, "percent_of_their_mean": 8}, "zero-point_change_eV": -0.02, "rates": {"100 °C": {"prefactor_THz": 15.0, "log10_of_the_rate_per_second": {"r²SCAN": -1.3, "HSE06": -0.3, "DD-PBE0": -0.4, "HISS": -1.5, "HSE06, relaxed": -0.4}, "range_in_decades": 1.1, "H's_rate_over_D's": 1.2}, "250 °C": {"prefactor_THz": 15.0, "log10_of_the_rate_per_second": {"r²SCAN": 2.9, "HSE06": 3.5, "DD-PBE0": 3.5, "HISS": 2.7, "HSE06, relaxed": 3.5}, "range_in_decades": 0.8, "H's_rate_over_D's": 1.2}, "400 °C": {"prefactor_THz": 15.0, "log10_of_the_rate_per_second": {"r²SCAN": 5.2, "HSE06": 5.7, "DD-PBE0": 5.6, "HISS": 5.1, "HSE06, relaxed": 5.7}, "range_in_decades": 0.6, "H's_rate_over_D's": 1.2}}}]}], "note_on_the_runs": "A run of rough relaxations has up to four, with the time of all and the steps of the longest.", "run_times": ["rough r²SCAN relaxations of a search, in our DFT code, 18 runs (156 atoms): 552 to 2,542 s each on 4 vCPUs (AMD EPYC, Intel Xeon).", "rough r²SCAN bands, with their saddles and descents, in our DFT code, 26 runs (156 atoms): 592 to 4,431 s each on 4 vCPUs (AMD EPYC, Intel Xeon).", "r²SCAN saddle search and single point, in our DFT code, 4 runs (156 atoms): 227 to 393 s each on 8 vCPUs (AMD EPYC, Intel Xeon).", "single points in HSE06, DD-PBE0, HISS, with the search for lower states, in our DFT code, 6 runs (156 atoms): 37 to 49 s each on one H100.", "HSE06 saddle search and single point, in our DFT code, 3 runs (156 atoms): 29 to 34 s each on one H100.", "r²SCAN relaxation and single point, in our DFT code, 3 runs (156 atoms): 197 to 437 s each on 8 vCPUs (AMD EPYC, Intel Xeon).", "HSE06 relaxation and single point, in our DFT code, 3 runs (156 atoms): 27 to 28 s each on one H100.", "the whole cell's rough r²SCAN force constants, by finite differences, in our DFT code, 4 runs (156 atoms): 147 to 161 s each on one H100."]}